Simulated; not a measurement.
{"material": "Pnna BiNbO₄(010) on Cm ScAl₃N₄(010) [wurtzite (11-20)]", "family": "junctions of semiconductors and insulators", "design": {"substrate": "ScAl3N4", "film": "BiNbO4", "fit": 1}, "method": "One abrupt interface between two stoichiometric slabs in vacuum, at 0 K, with the film strained to the substrate. Indices are on the axes of each space group's standard setting. Each crystal was relaxed beforehand in r²SCAN+rVV10 in VASP. The learned potential PET-MAD ranked its faces and endings, and with D3 chose the arrangement, and but for magnetic metals and some other magnets set the film's thinning and inner displacements and each slab's far face, which DFT holds as they are. r²SCAN+rVV10 in our DFT code (PAW, 480 eV, dipole correction) relaxed up to 6 Å on each side of the interface, and the same atoms of each slab alone, for up to three pairs of endings. The values are those of the pair with the highest work of separation less the cost of its two cuts, which is the potential's less what the bare slabs gain in DFT. Band edges are those of the unstrained bulk crystals in HSE06, plus any spin–orbit shift from r²SCAN in VASP, lined up by the atoms' potentials in each slab's middle, and followed to the interface along any field there.", "check_against_measurements": {"summary": "The valence offsets were compared with published measurements on 103 pairs, whatever face was measured, and the conduction offsets on 40, many of them derived from measured gaps. They were 0.91 and 0.93 eV off (root mean square). Half of the valence offsets were within 0.38 eV, but 19 missed by over 1 eV, and the worst by 3.9 eV. Sorted afterwards, those with a face that is said to be made neutral by a partly filled plane, or with a warning of a field, did no better than predicting no change, and those with a gap of over 6 eV were about 1.2 eV off. The work and the dipole are unchecked. About a fifth of the library was added after this comparison: most of its magnets, ordered alloys and semimetals, every crystal of over 24 atoms, and those with Pr, Nd or a noble gas.", "properties": {"valence offset": {"bar": "missed, with a mean error in a change of 0.92 eV, against a bar of 0.35 and 1.76 for predicting no change", "least_change_taken_as_resolved": "0.95 eV"}, "conduction offset": {"bar": "missed, with a mean error in a change of 0.70 eV, against a bar of 0.35 and 1.42 for predicting no change", "least_change_taken_as_resolved": "0.95 eV"}}}, "warnings": ["ScAl₃N₄ is a small ordered cell, which stands for a crystal whose mixed atoms are usually disordered. Its gap and band edges may differ from a random one's by a few tenths of an eV.", "Nothing tests how far the two crystals would react in time, or whether this interface could be grown. Other faces, endings or oxygen contents can give very different values."], "caution": "Some of these results are doubtful; see the notes after them.", "substrate": {"formula": "ScAl3N4", "space_group": "Cm", "lattice_lengths_A": [11.554, 3.202, 5.592], "face": "(010)", "cells_in_the_ending": 1, "outer_planes_before_relaxing": "ScAl₃N₄, ScAl₃N₄ at 1.6 Å", "on_the_relaxed_bare_face": "each element's outermost atom lies at a depth of 0.0 Å for Sc, 0.1 Å for N and 0.4 Å for Al", "hse06_gap_eV": 5.04, "r2scan_rvv10_gap_without_spin_orbit_coupling_eV": 4.23, "spin_orbit_coupling_included": false, "bare_ionisation_energy_eV": 6.02, "bare_electron_affinity_eV": 0.98}, "film": {"formula": "BiNbO4", "space_group": "Pnna", "lattice_lengths_A": [5.681, 11.672, 4.98], "face": "(010)", "cells_in_the_ending": 1, "outer_planes_before_relaxing": "Bi, O₂ at 1.2 Å, O₂ at 2.2 Å, Nb₂ at 2.9 Å (the cut goes through a plane of Bi₂, and leaves it partly filled, with Bi)", "on_the_relaxed_bare_face": "each element's outermost atom lies at a depth of 0.0 Å for Bi, 0.5 Å for O and 2.4 Å for Nb", "note": "The lattice lengths are the unstrained crystal's, and the bare levels the strained film's.", "hse06_gap_eV": 4.14, "r2scan_rvv10_gap_without_spin_orbit_coupling_eV": 3.42, "spin_orbit_coupling_included": true, "bare_ionisation_energy_eV": 5.75, "bare_electron_affinity_eV": 1.61}, "fit": "2 cells of BiNbO₄(010) on 1 of ScAl₃N₄(010), with [100] along [001], in 56.5 Å² and 192 atoms; the film is strained by +1.5% and −1.6% in the plane and −0.2% along its normal", "values": {"valence_offset_eV": -1.4, "conduction_offset_eV": -2.3, "work_of_separation_J_per_m2": 1.6, "shortest_distance_across_A": 1.89, "interface_dipole_eV": -1.67, "alignment": "staggered (type II), with the lower conduction edge in BiNbO₄ and the higher valence edge in ScAl₃N₄"}, "standard_errors": {}, "definitions": {"valence_offset_eV": "The film's valence edge less the substrate's.", "conduction_offset_eV": "The film's conduction edge less the substrate's.", "work_of_separation_J_per_m2": "The energy to part the interface into two relaxed slabs, with the film still strained.", "shortest_distance_across_A": "The shortest distance between an atom of the substrate and one of the film.", "interface_dipole_eV": "How far joining raises the film's levels against the substrate's, from where a common vacuum level puts them."}, "search": ["the learned potential PET-MAD, with D3's dispersion, relaxed 32 placings, and has a work of separation of 1.65 J/m² for this one", "ScAl₃N₄ ends, before relaxing and in one cell of its face, in ScAl₃N₄, ScAl₃N₄ at 1.6 Å", "BiNbO₄ ends, before relaxing and in one cell of its face, in Bi, O₂ at 1.2 Å, O₂ at 2.2 Å, Nb₂ at 2.9 Å (the cut goes through a plane of Bi₂, and leaves it partly filled, with Bi)", "ScAl₃N₄'s indices are on its ordered cell's axes, and its (010) is the (11-20) face of its parent wurtzite"], "other_endings": [], "bonding": "shortest distance across 1.89 Å (O–Al, the film's atom first); contacts within 1.17 times their covalent radii and 0.7 Å of both atoms' shortest: O–Al 5.3 per nm² at 1.89–1.94 Å, O–Sc 1.8 per nm² at 2.11 Å, Bi–N 3.5 per nm² at 2.20–2.22 Å", "structure": {"cell_A": [[5.592, 0.0, 0.0], [0.0, 10.111, 0.0], [0.0, 0.0, 56.0]], "symbols": "Sc Al Al Al N N N N Sc Al Al Al N N N N Sc Al Al Al N N N N Sc Al Al Al N N N N Sc Al Al Al N N N N Sc Al Al Al N N N N Sc Al Al Al N N N N Sc Al Al Al N N N N Sc Al Al Al N N N N Sc Al Al Al N N N N Sc Al Al Al N N N N Sc Al Al Al N N N N Bi O O O O Nb Nb O O O O Bi Bi O O O O Nb Nb O O O O Bi Bi O O O O Nb Nb O O O O Bi Bi O O O O Nb Nb O O O O Bi Bi O O O O Nb Nb O O O O Bi Bi O O O O Nb Nb O O O O Bi Bi O O O O Nb Nb O O O O Bi Bi O O O O Nb Nb O O O O Bi", "substrate_atoms": 96, "positions_from_the_learned_potential_A": [[2.72, 4.99, 7.34], [4.48, 2.71, 7.92], [3.01, 0.13, 7.79], [4.41, 7.66, 7.82], [4.64, 4.47, 7.62], [2.86, 1.93, 7.71], [4.55, 9.41, 7.42], [2.78, 6.93, 7.7], [0.03, 10.06, 9.02], [1.87, 7.6, 9.16], [5.57, 5.1, 9.11], [1.83, 2.55, 9.16], [2.0, 9.51, 9.15], [0.0, 7.06, 9.17], [1.73, 4.41, 9.03], [0.01, 2.03, 9.21], [2.77, 5.04, 10.69], [4.69, 2.62, 10.8], [2.84, 0.04, 10.76], [4.64, 7.6, 10.79], [4.78, 4.52, 10.76], [2.82, 2.01, 10.76], [4.58, 9.48, 10.69], [2.78, 7.12, 10.78], [0.0, 10.11, 12.35], [1.91, 7.68, 12.35], [0.04, 5.11, 12.35], [1.86, 2.54, 12.35], [2.0, 9.58, 12.35], [0.04, 7.07, 12.35], [1.76, 4.41, 12.35], [0.0, 2.08, 12.35], [2.8, 5.05, 13.95], [4.7, 2.63, 13.95], [2.83, 0.05, 13.95], [4.66, 7.6, 13.95], [4.79, 4.53, 13.95], [2.84, 2.01, 13.95], [4.55, 9.47, 13.95], [2.8, 7.13, 13.95], [0.0, 10.11, 15.55], [1.91, 7.68, 15.55], [0.04, 5.11, 15.55], [1.86, 2.54, 15.55], [2.0, 9.58, 15.55], [0.04, 7.07, 15.55], [1.76, 4.41, 15.55], [0.0, 2.08, 15.55], [2.8, 5.05, 17.15], [4.7, 2.63, 17.15], [2.83, 0.05, 17.15], [4.66, 7.6, 17.15], [4.79, 4.53, 17.15], [2.84, 2.01, 17.15], [4.55, 9.47, 17.15], [2.8, 7.13, 17.15], [0.0, 10.11, 18.75], [1.91, 7.68, 18.75], [0.04, 5.11, 18.75], [1.86, 2.54, 18.75], [2.0, 9.58, 18.75], [0.04, 7.07, 18.75], [1.76, 4.41, 18.75], [0.0, 2.08, 18.75], [2.78, 5.04, 20.39], [4.69, 2.62, 20.31], [2.84, 0.04, 20.35], [4.65, 7.6, 20.32], [4.78, 4.53, 20.35], [2.82, 2.01, 20.34], [4.57, 9.47, 20.36], [2.79, 7.12, 20.33], [5.59, 10.09, 22.01], [1.88, 7.66, 21.93], [0.03, 5.09, 21.96], [1.83, 2.54, 21.94], [1.99, 9.56, 21.91], [0.02, 7.05, 21.88], [1.76, 4.41, 22.0], [5.58, 2.06, 21.86], [2.77, 4.98, 23.7], [4.65, 2.6, 23.4], [2.79, 0.01, 23.57], [4.59, 7.6, 23.42], [4.77, 4.48, 23.58], [2.8, 1.99, 23.55], [4.52, 9.45, 23.62], [2.77, 7.07, 23.53], [5.58, 10.07, 25.29], [1.74, 7.7, 25.0], [0.14, 5.14, 25.11], [1.7, 2.51, 25.09], [1.84, 9.5, 25.0], [0.02, 7.0, 24.86], [1.73, 4.31, 25.26], [5.56, 1.94, 24.85], [2.35, 9.72, 48.66], [3.18, 6.39, 47.95], [0.51, 0.39, 48.11], [4.47, 8.6, 46.92], [1.85, 8.72, 46.88], [0.06, 9.85, 46.34], [2.97, 7.22, 46.22], [4.46, 6.06, 45.54], [1.61, 1.13, 45.58], [3.33, 8.15, 44.47], [0.54, 9.03, 44.58], [2.44, 9.75, 43.38], [5.22, 7.49, 43.39], [4.31, 9.05, 42.23], [1.51, 8.2, 42.23], [3.08, 1.02, 41.16], [0.28, 6.11, 41.13], [1.92, 7.34, 40.48], [4.71, 9.87, 40.46], [3.07, 8.64, 39.81], [0.28, 8.6, 39.78], [4.3, 0.62, 38.72], [1.52, 6.52, 38.71], [2.43, 10.02, 37.56], [5.24, 7.22, 37.56], [3.36, 6.51, 36.4], [0.56, 0.61, 36.4], [4.59, 8.6, 35.32], [1.79, 8.63, 35.34], [0.15, 9.9, 34.64], [2.95, 7.37, 34.65], [4.58, 6.11, 33.95], [1.79, 1.02, 33.98], [3.35, 8.19, 32.89], [0.57, 9.03, 32.9], [2.44, 9.75, 31.73], [5.22, 7.49, 31.74], [4.43, 9.17, 30.71], [1.62, 8.06, 30.63], [3.49, 1.35, 29.47], [0.76, 5.87, 29.3], [1.88, 7.57, 28.68], [4.74, 10.1, 28.99], [3.03, 8.96, 28.48], [0.18, 8.42, 28.3], [4.76, 0.53, 27.13], [2.06, 7.09, 26.74], [4.39, 7.4, 26.7], [2.35, 4.67, 48.66], [3.18, 1.34, 47.95], [0.51, 5.44, 48.11], [4.47, 3.54, 46.92], [1.85, 3.66, 46.88], [0.06, 4.8, 46.34], [2.97, 2.17, 46.22], [4.46, 1.0, 45.54], [1.61, 6.18, 45.58], [3.33, 3.09, 44.47], [0.54, 3.97, 44.58], [2.44, 4.69, 43.38], [5.22, 2.44, 43.39], [4.31, 3.99, 42.23], [1.51, 3.14, 42.23], [3.08, 6.08, 41.16], [0.28, 1.06, 41.13], [1.92, 2.28, 40.48], [4.71, 4.81, 40.46], [3.07, 3.59, 39.81], [0.28, 3.55, 39.78], [4.3, 5.67, 38.72], [1.52, 1.47, 38.71], [2.43, 4.96, 37.56], [5.24, 2.16, 37.56], [3.36, 1.45, 36.4], [0.56, 5.67, 36.4], [4.59, 3.55, 35.32], [1.79, 3.58, 35.34], [0.15, 4.84, 34.64], [2.95, 2.31, 34.65], [4.58, 1.05, 33.95], [1.79, 6.07, 33.98], [3.35, 3.14, 32.89], [0.57, 3.98, 32.9], [2.44, 4.69, 31.73], [5.22, 2.44, 31.74], [4.46, 4.2, 30.69], [1.56, 3.1, 30.63], [3.59, 6.4, 29.05], [0.75, 0.81, 29.55], [1.89, 2.39, 28.72], [4.79, 4.93, 28.92], [3.03, 3.81, 28.48], [0.11, 3.21, 28.31], [4.86, 5.26, 26.8], [2.04, 1.89, 26.85], [4.36, 2.63, 26.58]], "relaxed_positions_A": [[2.72, 4.99, 7.34], [4.48, 2.71, 7.92], [3.01, 0.13, 7.79], [4.41, 7.66, 7.82], [4.64, 4.47, 7.62], [2.86, 1.93, 7.71], [4.55, 9.41, 7.42], [2.78, 6.93, 7.7], [0.03, 10.06, 9.02], [1.87, 7.6, 9.16], [5.57, 5.1, 9.11], [1.83, 2.55, 9.16], [2.0, 9.51, 9.15], [0.0, 7.06, 9.17], [1.73, 4.41, 9.03], [0.01, 2.03, 9.21], [2.77, 5.04, 10.69], [4.69, 2.62, 10.8], [2.84, 0.04, 10.76], [4.64, 7.6, 10.79], [4.78, 4.52, 10.76], [2.82, 2.01, 10.76], [4.58, 9.48, 10.69], [2.78, 7.12, 10.78], [0.0, 10.11, 12.35], [1.91, 7.68, 12.35], [0.04, 5.11, 12.35], [1.86, 2.54, 12.35], [2.0, 9.58, 12.35], [0.04, 7.07, 12.35], [1.76, 4.41, 12.35], [0.0, 2.08, 12.35], [2.8, 5.05, 13.95], [4.7, 2.63, 13.95], [2.83, 0.05, 13.95], [4.66, 7.6, 13.95], [4.79, 4.53, 13.95], [2.84, 2.01, 13.95], [4.55, 9.47, 13.95], [2.8, 7.13, 13.95], [0.0, 10.11, 15.55], [1.91, 7.68, 15.55], [0.04, 5.11, 15.55], [1.86, 2.54, 15.55], [2.0, 9.58, 15.55], [0.04, 7.07, 15.55], [1.76, 4.41, 15.55], [0.0, 2.08, 15.55], [2.8, 5.05, 17.15], [4.7, 2.63, 17.15], [2.83, 0.05, 17.15], [4.66, 7.6, 17.15], [4.79, 4.53, 17.15], [2.84, 2.01, 17.15], [4.55, 9.47, 17.15], [2.8, 7.13, 17.15], [0.0, 10.11, 18.75], [1.91, 7.68, 18.75], [0.04, 5.11, 18.75], [1.86, 2.54, 18.75], [2.0, 9.58, 18.75], [0.04, 7.07, 18.75], [1.76, 4.41, 18.75], [0.0, 2.08, 18.75], [2.78, 5.04, 20.38], [4.69, 2.62, 20.32], [2.84, 0.05, 20.35], [4.65, 7.6, 20.32], [4.78, 4.53, 20.36], [2.83, 2.02, 20.35], [4.57, 9.48, 20.37], [2.8, 7.12, 20.34], [5.59, 10.08, 22.02], [1.89, 7.66, 21.93], [0.02, 5.1, 21.97], [1.83, 2.55, 21.94], [1.99, 9.56, 21.92], [0.02, 7.06, 21.9], [1.76, 4.42, 22.01], [5.58, 2.05, 21.87], [2.77, 4.97, 23.71], [4.65, 2.6, 23.4], [2.78, 0.02, 23.57], [4.59, 7.61, 23.42], [4.78, 4.48, 23.6], [2.81, 2.0, 23.57], [4.52, 9.46, 23.64], [2.77, 7.06, 23.54], [5.57, 10.06, 25.31], [1.74, 7.7, 25.01], [0.14, 5.15, 25.12], [1.69, 2.51, 25.09], [1.84, 9.51, 25.01], [0.02, 7.01, 24.88], [1.72, 4.31, 25.29], [5.57, 1.93, 24.86], [2.35, 9.73, 48.66], [3.18, 6.4, 47.95], [0.5, 0.39, 48.11], [4.46, 8.6, 46.92], [1.85, 8.72, 46.88], [0.06, 9.86, 46.34], [2.97, 7.23, 46.23], [4.46, 6.06, 45.54], [1.6, 1.13, 45.58], [3.33, 8.15, 44.48], [0.54, 9.03, 44.58], [2.44, 9.75, 43.38], [5.22, 7.5, 43.39], [4.31, 9.06, 42.24], [1.51, 8.2, 42.23], [3.08, 1.02, 41.16], [0.27, 6.12, 41.14], [1.92, 7.34, 40.48], [4.71, 9.87, 40.47], [3.07, 8.65, 39.81], [0.28, 8.61, 39.79], [4.3, 0.62, 38.72], [1.52, 6.53, 38.71], [2.42, 10.02, 37.56], [5.23, 7.22, 37.56], [3.36, 6.51, 36.4], [0.56, 0.62, 36.41], [4.58, 8.61, 35.32], [1.79, 8.64, 35.34], [0.15, 9.9, 34.64], [2.94, 7.37, 34.65], [4.58, 6.11, 33.96], [1.79, 1.02, 33.98], [3.35, 8.2, 32.89], [0.57, 9.04, 32.9], [2.44, 9.75, 31.73], [5.22, 7.5, 31.74], [4.43, 9.18, 30.73], [1.6, 8.08, 30.64], [3.46, 1.33, 29.5], [0.75, 5.88, 29.33], [1.85, 7.56, 28.68], [4.72, 10.11, 29.0], [3.03, 8.94, 28.5], [0.15, 8.42, 28.3], [4.72, 0.55, 27.14], [2.05, 7.09, 26.76], [4.39, 7.41, 26.69], [2.35, 4.67, 48.66], [3.18, 1.34, 47.95], [0.5, 5.45, 48.11], [4.46, 3.55, 46.92], [1.85, 3.67, 46.88], [0.06, 4.8, 46.34], [2.97, 2.17, 46.23], [4.46, 1.01, 45.54], [1.6, 6.19, 45.58], [3.33, 3.1, 44.48], [0.54, 3.98, 44.58], [2.44, 4.69, 43.38], [5.22, 2.44, 43.39], [4.31, 4.0, 42.24], [1.51, 3.15, 42.23], [3.08, 6.08, 41.16], [0.27, 1.06, 41.14], [1.92, 2.29, 40.48], [4.71, 4.82, 40.47], [3.07, 3.59, 39.81], [0.28, 3.55, 39.79], [4.3, 5.68, 38.72], [1.52, 1.47, 38.71], [2.42, 4.97, 37.56], [5.23, 2.17, 37.56], [3.36, 1.46, 36.4], [0.56, 5.67, 36.41], [4.58, 3.55, 35.32], [1.79, 3.58, 35.34], [0.15, 4.85, 34.64], [2.94, 2.32, 34.65], [4.58, 1.06, 33.96], [1.79, 6.08, 33.98], [3.35, 3.14, 32.89], [0.57, 3.98, 32.9], [2.44, 4.69, 31.73], [5.22, 2.44, 31.74], [4.46, 4.21, 30.71], [1.53, 3.11, 30.64], [3.55, 6.37, 29.1], [0.73, 0.82, 29.55], [1.87, 2.39, 28.72], [4.78, 4.94, 28.93], [3.05, 3.78, 28.49], [0.1, 3.23, 28.3], [4.85, 5.3, 26.84], [2.04, 1.88, 26.87], [4.36, 2.64, 26.56]], "largest_force_eV_per_A": 0.012}, "notes_on_the_results": {"known_limit": "Our DFT code often warns that a k-mesh, which is shifted off Γ, lacks the crystal's symmetry. For 107 bulk crystals with that warning, the HSE06 gaps were within 0.1 eV of VASP's. Its effect on the slabs is untested. BiNbO₄'s gap here, which adds spin–orbit shifts from r²SCAN in VASP to HSE06's edges at a set of k-points, is probably wider than HSE06's own. ", "warnings": ["BiNbO₄'s bare levels, and so the dipole, are those of its partly filled plane, and may be far from a real surface's. So may the line-up, where the crystals hardly bond."]}, "run_times": ["structure search with the learned potential PET-MAD and D3 (192 atoms): 670 s on 16 vCPUs (AMD EPYC).", "r²SCAN+rVV10 potentials and edges of a bulk crystal in our DFT code, 2 runs (8 to 24 atoms): 4 to 6 s each on 16 vCPUs (AMD EPYC).", "HSE06 band edges of a bulk crystal in our DFT code (8 atoms): 8 s on 16 vCPUs (AMD EPYC).", "HSE06 band edges of a bulk crystal in our DFT code (24 atoms): 8 s on 60 vCPUs (AMD EPYC).", "r²SCAN+rVV10 relaxation of a slab in our DFT code, 3 runs (96 to 192 atoms): 75 to 1,365 s each on 16 vCPUs (AMD EPYC, Intel Xeon).", "r²SCAN+rVV10 single point of a slab in our DFT code, 3 runs (96 to 192 atoms): 20 to 123 s each on 16 vCPUs (AMD EPYC, Intel Xeon)."]}